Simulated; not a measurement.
{"subject": "Diffusion of H as an interstitial along the coincidence interface of Si-terminated NiSi2(111) with Ti-terminated TiN(111)", "series": ["Interstitials diffusing along the coincidence interface of Si-terminated NiSi2(111) with Ti-terminated TiN(111), in which the moving element changes", "Diffusion of H as an interstitial along interfaces of NiSi2 (fluorite), in which the liner or cap changes"], "method": "Plane-wave PAW r²SCAN, at a cutoff of 510 eV, with no spin–orbit coupling, zero-point energy, tunnelling or entropy. The periodic cell has 189 sites and one defect, 10.1 Å from its images. Its size is fixed, as are the atoms at its second interface, 16.0 Å away through the NiSi2 and 9.5 Å on the other side. The perfect crystal's cell has 96 sites, and meshes that are about as dense. A learned potential proposed the defect's forms and the hops between them, some of several atoms at once, from 4.5 Å into the NiSi2, where heights are negative, to 1.0 Å beyond the interface. The guest wasn't tried on the sites of the TiN or inside that, where it may lie lower. An optimiser of ours then relaxed on r²SCAN's forces the forms that might be lowest, and the forms and saddles of the lowest routes, aiming at 0.03 eV/Å, on 4 k-points and with a Gaussian smearing of 0.25 eV. Those runs had no spin. Hops in which atoms pass from site to site in a ring round the cell, or that take an antisite about half its width from the rest of the defect, were left out. Each relaxed hop was traced from end to end, in steps that move no atom by more than about 0.7 Å, so a short one may have no points but its ends and its top. No frequencies were calculated. Each energy is a single point on 27 k-points, with a search for lower electronic states, extrapolated from a smearing of 0.15 eV. There the program solves a few k-points and interpolates to the rest, and the search's trials take a coarser mesh. The other methods are such single points on r²SCAN's deciding structures, on 27 k-points, scaled to their own volume of NiSi2: PBEsol (480 eV, lengths × 1.0007) and RPBE (480 eV, lengths × 1.0174). Lengths, charges and moments are r²SCAN's. A route is a chain of hops that carries H on without end, at least partly along the named direction, and its migration barrier is its highest point over that defect's lowest form. Each migration barrier counts from the lowest state in its own cell, so where the interface binds the mover it can have a higher one than the crystal and still carry more.", "known_errors": "In random cases without a gap, a second search, twice as hard and on another potential, changed the easiest direction's value by 0.03 eV on average (2% of the mean value), and by over 0.1 eV in 4 of 32, and the other direction's by 0.02 eV on average (1% of the mean value), and by over 0.1 eV in 3 of 32. In tests, mostly of metals' grain boundaries, a new search in a cell of about twice the area changed the easiest direction's value by 0.15 eV on average (8% of the mean value), and by over 0.1 eV in 7 of 12, and the other direction's by 0.13 eV on average (6% of the mean value), and by over 0.1 eV in 3 of 11. One ordered boundary or interface at 0 K isn't a real one, which is more disordered and has many routes. ", "lab_check": "This sort missed its lab check, of activation energies along wires' interfaces. Differences between liners or caps were off by 0.39 eV, or 128% of their measured size. Real liners and caps are often amorphous, and ours are crystals.", "clean_interface": {"method": "r²SCAN", "surface_cells_of_wire_and_partner": [7, 12], "angle_between_their_shortest_lattice_vectors_deg": 10.9, "wire_strain_percent": 0, "partner_principal_strains_percent": [-2.8, -2.8], "wire_thickness_A": 16.0, "partner_thickness_A": 9.5, "wire_atoms_in_a_full_layer": 21, "wire_atoms_added_at_the_interface": 0, "wires_outer_layers": [{"atoms": 21, "spacing_from_the_partners_first_layer_A": 2.79}], "pairs_across_the_interface": {"Ni-N": {"shortest_A": 3.99}, "Ni-Ti": {"shortest_A": 2.99, "within_3.41_A": {"pairs_per_nm2": 13.7, "mean_A": 3.09}}, "Si-N": {"shortest_A": 3.36}, "Si-Ti": {"shortest_A": 2.43, "within_3.25_A": {"pairs_per_nm2": 27.3, "mean_A": 2.75}}}, "a_layer_of_the_wire": "It has 3 planes, over which its values are means. The outermost plane is 2.09 Å from the partner's first layer.", "work_of_separation_J_m2": 3.46, "work_of_adhesion_against_a_perfect_face_J_m2": 3.46, "work_of_parting_one_layer_within_the_wire_J_m2": 2.17, "found_by": "learned potentials' searches over translations and the number of the wire's formula units, with the lowest forms relaxed in r²SCAN. The orientation and termination were chosen, and the interface was kept sharp."}, "in_the_perfect_crystal": [{"defect": "H as an interstitial", "searched": {"PET-MAD": {"starts": 23, "forms": 2, "paths": 21}, "r²SCAN": {"forms": 2, "paths": 2, "further_tops_looked_at": 3}}, "forms": [{"form": "A", "H": {"neighbours_A": {"Si": [1.77]}, "next_atom_beyond_those_A": 2.24, "Voronoi_volume_A3": 9.3, "Bader_charge_e": -0.55}, "over_the_lowest_form_eV": {"r²SCAN": 0.0}}, {"form": "B", "H": {"neighbours_A": {"Ni": [1.57], "Si": [1.64, 1.64]}, "next_atom_beyond_those_A": 2.31, "Voronoi_volume_A3": 9.8, "Bader_charge_e": -0.72}, "over_the_lowest_form_eV": {"r²SCAN": 0.21}}], "main_hops": [{"hop": 1, "between_forms": ["B", "B"], "atoms_that_move_A": [["H", 2.16]], "H_at_the_top": {"neighbours_A": {"Ni": [1.48], "Si": [1.91, 1.96, 2.1, 2.15]}, "next_atom_beyond_those_A": 2.81, "Voronoi_volume_A3": 9.0, "Bader_charge_e": -0.34}, "top_over_its_two_ends_eV": {"r²SCAN": [0.02, 0.02]}, "top_over_the_lowest_form_eV": {"r²SCAN": 0.23}}, {"hop": 2, "between_forms": ["B", "B"], "atoms_that_move_A": [["H", 0.73]], "H_at_the_top": {"neighbours_A": {"Si": [1.62, 1.62], "Ni": [1.86, 1.86]}, "next_atom_beyond_those_A": 3.01, "Voronoi_volume_A3": 9.7, "Bader_charge_e": -0.67}, "top_over_its_two_ends_eV": {"r²SCAN": [0.06, 0.06]}, "top_over_the_lowest_form_eV": {"r²SCAN": 0.28}}], "lowest_route_in_any_direction": {"hops_in_a_repeat": 3, "repeat_A": 3.8, "highest_hop": 2, "migration_barrier_eV": {"r²SCAN": 0.28, "PBEsol": 0.41, "RPBE": 0.18}}}], "at_the_interface": [{"defect": "H as an interstitial", "searched": {"PET-MAD": {"starts": 107, "forms": 35, "paths": 115}, "r²SCAN": {"forms": 8, "paths": 8, "further_tops_looked_at": 9}}, "forms": [{"form": "A", "H": {"height_A": 0.28, "neighbours_A": {"Ti": [1.85, 1.86, 1.88]}, "next_atom_beyond_those_A": 2.34, "Voronoi_volume_A3": 9.9, "Bader_charge_e": -0.61}, "over_the_lowest_form_eV": {"r²SCAN": 0.0}}, {"form": "B", "H": {"height_A": 0.3, "neighbours_A": {"Ti": [1.87, 1.87, 1.87]}, "next_atom_beyond_those_A": 2.6, "Voronoi_volume_A3": 10.8, "Bader_charge_e": -0.62}, "atoms_between_sites": ["H", "Si"], "host_atoms_well_off_their_sites": 1, "over_the_lowest_form_eV": {"r²SCAN": 0.19}}, {"form": "C", "H": {"height_A": 0.28, "neighbours_A": {"Ti": [1.85, 1.86, 1.9], "Si": [2.05]}, "next_atom_beyond_those_A": 2.54, "Voronoi_volume_A3": 10.0, "Bader_charge_e": -0.62}, "over_the_lowest_form_eV": {"r²SCAN": 0.35}}, {"form": "D", "H": {"height_A": 0.29, "neighbours_A": {"Ti": [1.85, 1.87, 1.87]}, "next_atom_beyond_those_A": 2.44, "Voronoi_volume_A3": 10.0, "Bader_charge_e": -0.62}, "atoms_between_sites": ["H", "Si"], "host_atoms_well_off_their_sites": 1, "over_the_lowest_form_eV": {"r²SCAN": 0.5}}, {"form": "E", "H": {"height_A": 0.24, "neighbours_A": {"Ti": [1.83, 1.84, 1.88], "Si": [1.88]}, "next_atom_beyond_those_A": 2.48, "Voronoi_volume_A3": 9.2, "Bader_charge_e": -0.66}, "over_the_lowest_form_eV": {"r²SCAN": 0.53}}, {"form": "F", "H": {"height_A": 0.07, "neighbours_A": {"Ti": [1.83, 1.86, 2.15], "Si": [1.92], "N": [2.26]}, "next_atom_beyond_those_A": 2.59, "Voronoi_volume_A3": 9.4, "Bader_charge_e": -0.56}, "over_the_lowest_form_eV": {"r²SCAN": 0.61}}, {"form": "G", "H": {"height_A": 0.02, "neighbours_A": {"Ni": [1.81], "Ti": [1.92, 1.99, 2.05], "Si": [2.25], "N": [2.36]}, "next_atom_beyond_those_A": 2.69, "Voronoi_volume_A3": 10.0, "Bader_charge_e": -0.53}, "atoms_between_sites": ["H", "Si"], "host_atoms_well_off_their_sites": 1, "over_the_lowest_form_eV": {"r²SCAN": 0.99}}], "main_hops": [{"hop": 1, "between_forms": ["E", "F"], "atoms_that_move_A": [["H", 1.91]], "H_at_the_top": {"height_A": -0.08, "neighbours_A": {"Ti": [1.79, 1.82], "Si": [1.85]}, "next_atom_beyond_those_A": 2.24, "Voronoi_volume_A3": 9.4, "Bader_charge_e": -0.62}, "top_over_its_two_ends_eV": {"r²SCAN": [0.4, 0.31]}, "top_over_the_lowest_form_eV": {"r²SCAN": 0.93}}, {"hop": 2, "between_forms": ["G", "B"], "atoms_that_move_A": [["H", 1.57]], "H_at_the_top": {"height_A": 0.01, "neighbours_A": {"Ti": [1.88, 1.89, 2.31], "Ni": [2.01], "Si": [2.17], "N": [2.39]}, "next_atom_beyond_those_A": 2.63, "Voronoi_volume_A3": 10.2, "Bader_charge_e": -0.54}, "top_over_its_two_ends_eV": {"r²SCAN": [0.02, 0.83]}, "top_over_the_lowest_form_eV": {"r²SCAN": 1.02}}, {"hop": 3, "between_forms": ["C", "F"], "atoms_that_move_A": [["H", 2.05]], "H_at_the_top": {"height_A": -0.04, "neighbours_A": {"Si": [1.62], "Ti": [1.79, 1.88]}, "next_atom_beyond_those_A": 2.38, "Voronoi_volume_A3": 10.2, "Bader_charge_e": -0.82}, "top_over_its_two_ends_eV": {"r²SCAN": [0.75, 0.49]}, "top_over_the_lowest_form_eV": {"r²SCAN": 1.1}}, {"hop": 4, "between_forms": ["D", "G"], "atoms_that_move_A": [["H", 1.78]], "H_at_the_top": {"height_A": -0.04, "neighbours_A": {"Ni": [1.69], "Ti": [1.84, 1.87]}, "next_atom_beyond_those_A": 2.43, "Voronoi_volume_A3": 10.2, "Bader_charge_e": -0.54}, "top_over_its_two_ends_eV": {"r²SCAN": [0.62, 0.13]}, "top_over_the_lowest_form_eV": {"r²SCAN": 1.12}}], "lowest_route_along_[-101]": {"hops_in_a_repeat": 12, "repeat_A": {"[-101]": 1.91, "[1-21]": 9.89}, "highest_hop": 4, "migration_barrier_eV": {"r²SCAN": 1.12, "PBEsol": 1.03, "RPBE": 1.01}}, "lowest_route_along_[1-21]": {"hops_in_a_repeat": 12, "repeat_A": {"[-101]": 1.91, "[1-21]": 9.89}, "highest_hop": 4, "migration_barrier_eV": {"r²SCAN": 1.12, "PBEsol": 1.03, "RPBE": 1.01}}}], "result": {"in the perfect crystal": {"migration_barrier_eV": {"r²SCAN": 0.28, "PBEsol": 0.41, "RPBE": 0.18}}, "along [-101]": {"migration_barrier_eV": {"r²SCAN": 1.12, "PBEsol": 1.03, "RPBE": 1.01}}, "along [1-21]": {"migration_barrier_eV": {"r²SCAN": 1.12, "PBEsol": 1.03, "RPBE": 1.01}}, "segregation_energy_eV_negative_if_bound": {"r²SCAN": -2.06, "PBEsol": -1.75, "RPBE": -1.82}, "easiest_top_over_the_lowest_state_in_the_perfect_crystal_eV": {"r²SCAN": -0.94, "PBEsol": -0.72, "RPBE": -0.81}, "easiest_direction_less_the_perfect_crystal_eV": {"r²SCAN": 0.84, "PBEsol": 0.62, "RPBE": 0.83}, "agreement": "The methods agree on the sign. In r²SCAN, PBEsol and RPBE the migration barrier is higher along the interface. They span 0.22 eV, or 26% of the largest.", "with_the_segregation_energy_counted": {"about": "That difference plus the segregation energy is the change in the activation energy of the flux that this defect carries, while it's dilute and in equilibrium with the perfect crystal. A strongly bound one soon fills its sites, and then gains less. Another defect may carry more.", "easiest_direction_less_the_perfect_crystal_eV": {"r²SCAN": -1.22, "PBEsol": -1.12, "RPBE": -0.99}, "agreement": "The methods agree on the sign. In r²SCAN, PBEsol and RPBE that flux has a lower activation energy along the interface. They span 0.23 eV, or 19% of the largest."}, "log10_rates": {"about": "The common logarithm of (kT/h) exp(−E/kT), per second, with that migration barrier as E. The prefactor is assumed, and entropies and correlation are left out, so it may be off by a few powers of ten. It's for a defect that is already there.", "at_100_C": {"easiest direction": {"r²SCAN": -2.2, "PBEsol": -1.0, "RPBE": -0.8, "spread": 1.4}, "perfect crystal": {"r²SCAN": 9.1, "PBEsol": 7.4, "RPBE": 10.5, "spread": 3.1}}, "at_400_C": {"easiest direction": {"r²SCAN": 4.8, "PBEsol": 5.4, "RPBE": 5.6, "spread": 0.8}, "perfect crystal": {"r²SCAN": 11.1, "PBEsol": 10.1, "RPBE": 11.8, "spread": 1.7}}}}, "structures": {"of": "H as an interstitial, at the interface, relaxed in r²SCAN", "cell_A": [[9.52, 3.2978, 0.0], [-7.616, 6.5957, 0.0], [0.0, 0.0, 25.4852]], "interface_at_z_A": 12.74, "symbols": "Si Si Si Si Si Si Si Ni Ni Ni Ni Ni Ni Ni Si Si Si Si Si Si Si N N N N N N N N N N N N Ti Ti Ti Ti Ti Ti Ti Ti Ti Ti Ti Ti Si Si Si Si Si Si Si Ni Ni Ni Ni Ni Ni Ni Si Si Si Si Si Si Si Si Si Si Si Si Si Si Ni Ni Ni Ni Ni Ni Ni Si Si Si Si Si Si Si Si Si Si Si Si Si Si Ni Ni Ni Ni Ni Ni Ni Si Si Si Si Si Si Si Si Si Si Si Si Si Si Ni Ni Ni Ni Ni Ni Ni Si Si Si Si Si Si Si Ti Ti Ti Ti Ti Ti Ti Ti Ti Ti Ti Ti N N N N N N N N N N N N Ti Ti Ti Ti Ti Ti Ti Ti Ti Ti Ti Ti N N N N N N N N N N N N Ti Ti Ti Ti Ti Ti Ti Ti Ti Ti Ti Ti H", "lowest_form_A": [[1.29, 8.69, 23.22], [-2.55, 2.26, 23.27], [-4.46, 5.4, 23.24], [1.12, 2.34, 23.24], [-0.52, 5.67, 23.22], [5.2, 2.33, 23.24], [3.0, 5.61, 23.22], [-0.62, 7.78, 24.16], [5.04, 4.51, 23.9], [3.16, 7.72, 24.16], [-0.69, 1.12, 23.9], [-2.49, 4.45, 23.9], [3.16, 1.16, 23.7], [1.22, 4.47, 24.16], [6.96, 3.38, 24.75], [5.09, 6.66, 24.75], [-6.36, 6.67, 24.65], [-0.66, 3.34, 24.75], [-2.57, 6.65, 24.65], [3.17, 3.35, 24.65], [1.26, 6.66, 24.87], [-0.64, 4.45, 20.0], [3.16, 1.16, 19.83], [2.24, 3.92, 19.96], [1.26, 6.66, 20.04], [-1.6, 7.17, 19.96], [5.09, 3.35, 19.92], [4.12, 6.12, 20.0], [7.91, 2.81, 20.0], [-2.55, 2.26, 19.97], [-3.52, 4.99, 19.92], [-6.39, 5.58, 19.96], [0.3, 1.74, 19.92], [-0.97, 2.77, 21.22], [-4.78, 6.15, 20.97], [1.93, 2.24, 20.97], [0.98, 4.98, 21.21], [-1.94, 5.49, 21.11], [4.71, 1.68, 20.97], [3.86, 4.47, 21.11], [-0.06, 7.73, 21.21], [6.62, 3.93, 21.22], [-3.79, 3.37, 21.22], [2.85, 7.26, 21.21], [-0.06, 0.11, 21.11], [3.17, 7.74, 0.9], [-0.64, 1.14, 0.75], [-2.53, 4.45, 0.75], [3.18, 1.15, 0.65], [1.28, 4.45, 0.9], [-0.62, 7.74, 0.91], [5.08, 4.45, 0.75], [1.28, 6.64, 1.7], [6.98, 3.38, 1.6], [5.12, 6.63, 1.6], [-6.34, 6.69, 1.55], [-0.65, 3.32, 1.6], [-2.57, 6.62, 1.55], [3.22, 3.32, 1.55], [1.28, 8.87, 2.36], [-2.52, 2.24, 2.41], [-4.45, 5.54, 2.35], [1.29, 2.26, 2.35], [-0.65, 5.53, 2.36], [5.1, 2.22, 2.35], [3.2, 5.52, 2.37], [5.12, 6.62, 3.92], [-6.32, 6.66, 3.9], [-0.62, 3.33, 3.92], [-2.54, 6.61, 3.9], [3.23, 3.32, 3.9], [1.3, 6.63, 3.98], [7.0, 3.35, 3.93], [3.22, 5.52, 4.69], [1.3, 8.84, 4.68], [-2.5, 2.24, 4.75], [-4.46, 5.52, 4.68], [1.31, 2.27, 4.69], [-0.62, 5.53, 4.68], [5.13, 2.2, 4.69], [3.18, 7.72, 5.49], [-0.57, 1.14, 5.46], [-2.53, 4.46, 5.46], [3.2, 1.13, 5.47], [1.3, 4.45, 5.49], [-0.58, 7.72, 5.5], [5.11, 4.4, 5.46], [-2.48, 2.23, 7.05], [-4.43, 5.54, 7.03], [1.35, 2.23, 7.04], [-0.59, 5.54, 7.03], [5.12, 2.18, 7.04], [3.21, 5.5, 7.04], [1.33, 8.81, 7.03], [5.11, 4.39, 7.75], [3.18, 7.7, 7.82], [-0.54, 1.1, 7.76], [-2.49, 4.48, 7.75], [3.22, 1.11, 7.75], [1.32, 4.45, 7.82], [-0.56, 7.7, 7.84], [5.14, 6.62, 8.46], [-6.2, 6.63, 8.72], [-0.59, 3.31, 8.47], [-2.55, 6.7, 8.74], [3.21, 3.24, 8.68], [1.32, 6.6, 8.7], [7.03, 3.32, 8.5], [-0.53, 1.08, 10.06], [-2.47, 4.49, 10.07], [3.22, 1.14, 11.76], [1.33, 4.41, 10.18], [-0.56, 7.7, 10.19], [5.13, 4.4, 10.06], [3.22, 7.7, 10.18], [7.09, 3.36, 10.74], [5.2, 6.59, 10.68], [-6.28, 6.5, 11.09], [-0.65, 3.3, 10.69], [-2.38, 6.67, 11.11], [3.22, 3.38, 10.99], [1.33, 6.58, 11.1], [-2.5, 2.22, 11.64], [-4.18, 5.26, 11.7], [0.97, 2.15, 11.66], [-0.57, 5.36, 11.71], [5.28, 2.51, 11.68], [3.38, 5.62, 11.65], [1.26, 8.81, 11.66], [-4.83, 6.15, 13.88], [-0.93, 2.86, 13.69], [-1.96, 5.58, 13.82], [4.73, 1.67, 13.9], [1.93, 2.29, 13.89], [0.94, 5.07, 13.81], [-0.01, 7.72, 13.72], [3.77, 4.43, 13.82], [2.78, 7.23, 13.73], [0.02, 0.09, 13.81], [6.66, 3.87, 13.72], [-3.89, 3.35, 13.68], [-3.22, 6.63, 15.02], [0.61, 3.39, 14.97], [-0.35, 6.11, 14.98], [6.35, 2.25, 14.96], [3.5, 2.81, 15.03], [2.54, 5.59, 14.98], [1.54, 8.31, 14.96], [5.4, 5.0, 14.91], [-5.12, 4.44, 14.94], [1.55, 0.63, 15.03], [-1.29, 1.18, 14.9], [-2.26, 3.9, 14.9], [-3.52, 4.98, 16.18], [0.27, 1.72, 16.19], [-0.66, 4.46, 16.18], [-1.59, 7.2, 16.2], [3.15, 1.16, 16.22], [2.2, 3.93, 16.22], [1.24, 6.66, 16.21], [5.08, 3.38, 16.19], [4.12, 6.12, 16.16], [-6.38, 5.55, 16.19], [7.9, 2.82, 16.16], [-2.56, 2.26, 16.13], [-1.91, 5.54, 17.46], [1.87, 2.28, 17.45], [0.93, 5.02, 17.47], [-0.01, 7.76, 17.47], [4.76, 1.72, 17.45], [3.8, 4.49, 17.46], [2.83, 7.2, 17.46], [6.66, 3.92, 17.45], [-3.82, 3.35, 17.45], [-4.78, 6.08, 17.45], [-0.04, 0.06, 17.45], [-0.98, 2.81, 17.45], [-2.23, 3.91, 18.74], [1.55, 0.61, 18.69], [0.6, 3.38, 18.74], [-0.32, 6.11, 18.77], [-3.18, 6.64, 18.69], [3.48, 2.83, 18.69], [2.52, 5.57, 18.77], [6.36, 2.26, 18.74], [5.38, 5.01, 18.74], [-5.11, 4.43, 18.73], [1.57, 8.3, 18.77], [-1.29, 1.16, 18.74], [2.18, 3.9, 13.02]], "top_of_the_easiest_route_A": [[1.29, 8.69, 23.22], [-2.55, 2.26, 23.27], [-4.46, 5.4, 23.24], [1.12, 2.34, 23.24], [-0.52, 5.67, 23.22], [5.2, 2.33, 23.24], [3.0, 5.61, 23.22], [-0.62, 7.78, 24.16], [5.04, 4.51, 23.9], [3.16, 7.72, 24.16], [-0.69, 1.12, 23.9], [-2.49, 4.45, 23.9], [3.16, 1.16, 23.7], [1.22, 4.47, 24.16], [6.96, 3.38, 24.75], [5.09, 6.66, 24.75], [-6.36, 6.67, 24.65], [-0.66, 3.34, 24.75], [-2.57, 6.65, 24.65], [3.17, 3.35, 24.65], [1.26, 6.66, 24.87], [-0.64, 4.45, 20.0], [3.16, 1.16, 19.83], [2.24, 3.92, 19.96], [1.26, 6.66, 20.04], [-1.6, 7.17, 19.96], [5.09, 3.35, 19.92], [4.12, 6.12, 20.0], [7.91, 2.81, 20.0], [-2.55, 2.26, 19.97], [-3.52, 4.99, 19.92], [-6.39, 5.58, 19.96], [0.3, 1.74, 19.92], [-0.97, 2.77, 21.22], [-4.78, 6.15, 20.97], [1.93, 2.24, 20.97], [0.98, 4.98, 21.21], [-1.94, 5.49, 21.11], [4.71, 1.68, 20.97], [3.86, 4.47, 21.11], [-0.06, 7.73, 21.21], [6.62, 3.93, 21.22], [-3.79, 3.37, 21.22], [2.85, 7.26, 21.21], [-0.06, 0.11, 21.11], [3.18, 7.74, 0.91], [-0.64, 1.14, 0.76], [-2.52, 4.44, 0.76], [3.18, 1.15, 0.65], [1.28, 4.45, 0.9], [-0.62, 7.74, 0.91], [5.08, 4.46, 0.76], [1.28, 6.64, 1.7], [6.98, 3.38, 1.6], [5.12, 6.64, 1.6], [-6.33, 6.68, 1.55], [-0.64, 3.31, 1.6], [-2.57, 6.62, 1.56], [3.22, 3.32, 1.55], [1.28, 8.86, 2.36], [-2.52, 2.24, 2.41], [-4.45, 5.54, 2.36], [1.3, 2.25, 2.36], [-0.64, 5.52, 2.36], [5.1, 2.22, 2.36], [3.21, 5.52, 2.37], [5.13, 6.63, 3.93], [-6.32, 6.66, 3.9], [-0.61, 3.31, 3.93], [-2.53, 6.6, 3.9], [3.24, 3.31, 3.9], [1.31, 6.62, 3.97], [7.0, 3.34, 3.93], [3.23, 5.51, 4.69], [1.3, 8.84, 4.68], [-2.5, 2.22, 4.76], [-4.45, 5.53, 4.7], [1.33, 2.25, 4.7], [-0.61, 5.51, 4.68], [5.13, 2.19, 4.7], [3.19, 7.71, 5.48], [-0.57, 1.13, 5.47], [-2.52, 4.45, 5.46], [3.21, 1.12, 5.51], [1.32, 4.44, 5.49], [-0.58, 7.7, 5.49], [5.11, 4.39, 5.48], [-2.48, 2.21, 7.06], [-4.42, 5.52, 7.04], [1.35, 2.23, 7.04], [-0.57, 5.51, 7.02], [5.14, 2.17, 7.04], [3.23, 5.51, 7.02], [1.32, 8.8, 7.02], [5.11, 4.36, 7.79], [3.19, 7.7, 7.82], [-0.52, 1.1, 7.77], [-2.49, 4.46, 7.76], [3.23, 1.11, 7.86], [1.35, 4.43, 7.84], [-0.56, 7.68, 7.84], [5.14, 6.6, 8.48], [-6.26, 6.59, 8.67], [-0.58, 3.31, 8.49], [-2.48, 6.63, 8.67], [3.22, 3.29, 8.69], [1.33, 6.59, 8.7], [7.06, 3.31, 8.52], [-0.53, 1.08, 10.09], [-2.47, 4.43, 10.09], [3.24, 1.09, 10.25], [1.34, 4.39, 10.21], [-0.53, 7.68, 10.19], [5.16, 4.38, 10.12], [3.23, 7.67, 10.18], [7.12, 3.33, 10.76], [5.18, 6.57, 10.71], [-6.23, 6.52, 11.02], [-0.62, 3.29, 10.73], [-2.43, 6.65, 11.02], [3.22, 3.29, 11.04], [1.33, 6.57, 11.09], [-2.49, 2.22, 11.66], [-4.21, 5.3, 11.69], [1.03, 2.11, 11.69], [-0.59, 5.39, 11.68], [5.34, 2.37, 11.65], [3.35, 5.58, 11.66], [1.33, 8.79, 11.65], [-4.82, 6.12, 13.89], [-0.94, 2.87, 13.69], [-1.97, 5.59, 13.8], [4.72, 1.7, 13.9], [1.91, 2.3, 13.94], [0.93, 5.08, 13.77], [-0.0, 7.74, 13.7], [3.77, 4.41, 13.84], [2.78, 7.21, 13.72], [0.02, 0.09, 13.8], [6.67, 3.87, 13.72], [-3.88, 3.34, 13.68], [-3.22, 6.64, 15.01], [0.62, 3.39, 14.96], [-0.34, 6.11, 14.96], [6.33, 2.25, 14.96], [3.5, 2.81, 15.08], [2.53, 5.58, 14.97], [1.54, 8.31, 14.96], [5.39, 5.0, 14.9], [-5.12, 4.46, 14.93], [1.55, 0.63, 15.03], [-1.28, 1.19, 14.9], [-2.26, 3.91, 14.88], [-3.51, 4.99, 16.18], [0.27, 1.72, 16.19], [-0.66, 4.45, 16.16], [-1.6, 7.2, 16.19], [3.15, 1.15, 16.22], [2.2, 3.94, 16.22], [1.25, 6.66, 16.2], [5.08, 3.38, 16.2], [4.12, 6.12, 16.16], [-6.38, 5.55, 16.19], [7.9, 2.82, 16.16], [-2.56, 2.27, 16.13], [-1.91, 5.54, 17.45], [1.87, 2.28, 17.46], [0.93, 5.03, 17.47], [-0.01, 7.76, 17.46], [4.76, 1.72, 17.45], [3.8, 4.49, 17.46], [2.83, 7.2, 17.46], [6.66, 3.92, 17.46], [-3.82, 3.35, 17.45], [-4.78, 6.08, 17.45], [-0.04, 0.06, 17.45], [-0.98, 2.82, 17.46], [-2.24, 3.91, 18.74], [1.55, 0.61, 18.69], [0.6, 3.39, 18.74], [-0.32, 6.11, 18.76], [-3.18, 6.64, 18.69], [3.48, 2.83, 18.69], [2.52, 5.57, 18.77], [6.36, 2.26, 18.74], [5.38, 5.01, 18.74], [-5.11, 4.43, 18.73], [1.56, 8.3, 18.77], [-1.29, 1.16, 18.74], [2.98, 3.16, 12.7]]}, "run_times": ["search for forms and paths on the learned potential PET-MAD (190 atoms): 4,392 s on 16 vCPUs (AMD EPYC).", "r²SCAN relaxations of forms, paths and saddles in the DFT code, 28 runs (97 to 190 atoms): 136 to 1,636 s each on 8 vCPUs (AMD EPYC, AMD EPYC 9755, Intel Xeon, Intel Xeon 6975P-C).", "search for forms and paths on the learned potential PET-MAD, 12 runs (97 to 190 atoms): 2 to 541 s each on 8 vCPUs (AMD EPYC, Intel Xeon).", "r²SCAN single point, with a search for lower electronic states, in the DFT code, 11 runs (190 atoms): 768 to 1,640 s each on 16 vCPUs (AMD EPYC, AMD EPYC 9755, Intel Xeon, Intel Xeon 6975P-C).", "PBEsol stresses of the perfect crystal, for its lattice, in the DFT code (3 atoms): 6 s on 16 vCPUs (AMD EPYC).", "PBEsol single point, with a search for lower electronic states, in the DFT code, 3 runs (190 atoms): 28 to 32 s each on one H100.", "RPBE stresses of the perfect crystal, for its lattice, in the DFT code (3 atoms): 6 s on 16 vCPUs (AMD EPYC).", "RPBE single point, with a search for lower electronic states, in the DFT code, 3 runs (190 atoms): 31 to 37 s each on one H100.", "r²SCAN single point, with a search for lower electronic states, in the DFT code (189 atoms): 58 s on one H200.", "PBEsol single point, with a search for lower electronic states, in the DFT code (189 atoms): 30 s on one H200.", "RPBE single point, with a search for lower electronic states, in the DFT code (189 atoms): 34 s on one H200.", "r²SCAN single point, with a search for lower electronic states, in the DFT code, 5 runs (96 to 97 atoms): 412 to 1,308 s each on 8 vCPUs (AMD EPYC, AMD EPYC 9755, Intel Xeon).", "PBEsol single point, with a search for lower electronic states, in the DFT code, 4 runs (96 to 97 atoms): 225 to 415 s each on 8 vCPUs (AMD EPYC, Intel Xeon).", "RPBE single point, with a search for lower electronic states, in the DFT code, 4 runs (96 to 97 atoms): 290 to 588 s each on 8 vCPUs (AMD EPYC, Intel Xeon)."]}